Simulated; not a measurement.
{"series": "Adsorption of the hydrides of C, N, O and F on Si(111), with one OH on each top Si atom, beyond DFT", "what_changes": "the element", "about": "These values are gathered from the members' own records, and the series may have further members that aren't given here. A pair of members is compared in the methods that have both. The methods disagree on it if two put it in opposite orders, each by more than any stated margin, and it's otherwise too close to tell if one is within that margin. Signs are counted likewise. A percentage is null where the mean size is within the margin. Agreement between methods doesn't show that they're right.", "quantities": [{"quantity": "adsorption energy, in eV", "methods_and_checks": ["Plane-wave PAW DFT, with one adsorbate in a periodic slab's cell. A learned potential proposed the poses, r²SCAN+rVV10 relaxed the best, and the other functionals took its lowest structure, which they relaxed again on metals and left as it was elsewhere, so another form may be lower in them. Each value is for the lowest structure found in which the adsorbate stays whole, counted from the clean slab and the free adsorbate, and is negative for binding. A member that reacted in every start, or in effect in its lowest structure, is missing. Reactions weren't searched for and no barrier was calculated, so a member with no remark on a lower product may be only metastable too. Members can also differ in their cell, as each one's coverage shows, and unlike surfaces in their slab's thickness and in how fully they're ended. The methods beyond DFT are single points on r²SCAN+rVV10's structures. The RPA takes the whole slab and PBEsol's orbitals, and rSE adds renormalised single excitations. A CCSD(T)-corrected value is RPA+rSE's on the slab, or failing that r²SCAN+rVV10's, plus CCSD(T)'s difference from it on a capped cluster."], "members": [{"member": "NH3", "note": "0.9 per nm²; hydrogen-bonded; in r²SCAN+rVV10 its class is unchecked against measurements; in CCSD(T) its class is unchecked against measurements", "CCSD(T)-corrected": -0.66, "RPA+rSE": -0.73, "RPA": -0.58, "r²SCAN+rVV10": -0.74, "rev-vdW-DF2": -0.73, "RPBE-D3": -0.69, "HSE06-D3": -0.73, "ωB97M-V": -0.65}, {"member": "H2O", "note": "0.9 per nm²; hydrogen-bonded; in r²SCAN+rVV10 its class is unchecked against measurements; in CCSD(T) its class is unchecked against measurements", "CCSD(T)-corrected": -0.73, "RPA+rSE": -0.81, "RPA": -0.64, "r²SCAN+rVV10": -0.83, "rev-vdW-DF2": -0.79, "RPBE-D3": -0.69, "HSE06-D3": -0.79, "ωB97M-V": -0.75}, {"member": "HF", "note": "0.9 per nm²; hydrogen-bonded; in r²SCAN+rVV10 its class is unchecked against measurements; in CCSD(T) its class is unchecked against measurements", "CCSD(T)-corrected": -0.67, "RPA+rSE": -0.76, "RPA": -0.58, "r²SCAN+rVV10": -0.8, "rev-vdW-DF2": -0.76, "RPBE-D3": -0.64, "HSE06-D3": -0.73, "ωB97M-V": -0.7}], "agreement": {"margin": 0.05, "all methods": {"on_each_member's_sign": {"agree": 3, "disagree": 0}, "on_each_pair's_order": {"agree": 0, "disagree": 0, "too_close_to_tell": 3}}, "RPA+rSE against CCSD(T)-corrected": {"on_each_member's_sign": {"agree": 3, "disagree": 0}, "on_each_pair's_order": {"agree": 1, "disagree": 0, "too_close_to_tell": 2}, "mean_difference": -0.08, "mean_absolute_difference_as_percent_of_the_mean_size": 11.7, "mean_absolute_difference_in_changes_between_members_as_percent_of_their_mean_size": null}, "RPA against CCSD(T)-corrected": {"on_each_member's_sign": {"agree": 3, "disagree": 0}, "on_each_pair's_order": {"agree": 2, "disagree": 0, "too_close_to_tell": 1}, "mean_difference": 0.0867, "mean_absolute_difference_as_percent_of_the_mean_size": 12.6, "mean_absolute_difference_in_changes_between_members_as_percent_of_their_mean_size": null}, "r²SCAN+rVV10 against CCSD(T)-corrected": {"on_each_member's_sign": {"agree": 3, "disagree": 0}, "on_each_pair's_order": {"agree": 1, "disagree": 0, "too_close_to_tell": 2}, "mean_difference": -0.103, "mean_absolute_difference_as_percent_of_the_mean_size": 15.0, "mean_absolute_difference_in_changes_between_members_as_percent_of_their_mean_size": null}, "rev-vdW-DF2 against CCSD(T)-corrected": {"on_each_member's_sign": {"agree": 3, "disagree": 0}, "on_each_pair's_order": {"agree": 1, "disagree": 0, "too_close_to_tell": 2}, "mean_difference": -0.0733, "mean_absolute_difference_as_percent_of_the_mean_size": 10.7, "mean_absolute_difference_in_changes_between_members_as_percent_of_their_mean_size": null}, "RPBE-D3 against CCSD(T)-corrected": {"on_each_member's_sign": {"agree": 3, "disagree": 0}, "on_each_pair's_order": {"agree": 0, "disagree": 0, "too_close_to_tell": 3}, "mean_difference": 0.0133, "mean_absolute_difference_as_percent_of_the_mean_size": 4.9, "mean_absolute_difference_in_changes_between_members_as_percent_of_their_mean_size": null}, "HSE06-D3 against CCSD(T)-corrected": {"on_each_member's_sign": {"agree": 3, "disagree": 0}, "on_each_pair's_order": {"agree": 2, "disagree": 0, "too_close_to_tell": 1}, "mean_difference": -0.0633, "mean_absolute_difference_as_percent_of_the_mean_size": 9.2, "mean_absolute_difference_in_changes_between_members_as_percent_of_their_mean_size": null}, "ωB97M-V against CCSD(T)-corrected": {"on_each_member's_sign": {"agree": 3, "disagree": 0}, "on_each_pair's_order": {"agree": 1, "disagree": 0, "too_close_to_tell": 2}, "mean_difference": -0.0133, "mean_absolute_difference_as_percent_of_the_mean_size": 2.9, "mean_absolute_difference_in_changes_between_members_as_percent_of_their_mean_size": null}}}]}